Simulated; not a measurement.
{"formula": "Hf2Mn2Al", "space_group": "P4/mbm", "property": "plasma frequency and Fermi velocity", "method": {"name": "r²SCAN", "program": "The DFT code and BoltzTraP2 26.3.1", "known_error": "In our tests on 28 metals, its plasma frequencies missed the measured ones by 13% in the median and were mostly too high, most of all in the magnets Fe and FeSn, at 1.7 and 2.6 times the measured."}, "notes": ["BoltzTraP2 interpolated the bands from 768 irreducible k-points. The sums over the Fermi surface are at 300 K, without spin–orbit coupling. The plasma frequency is Drude's, unscreened. All electrons are taken to have one mean free path λ, which isn't calculated. Correlations that make electrons heavier are left out.", "These are the figures of the magnetic order that is given, and can change much with that order.", "The remaining notes are on the crystal's structure and ground state.", "r²SCAN can give a metal moments that are too large, or that the real one lacks, and can choose the wrong order.", "r²SCAN's large moments on Mn made several metals' volumes over 5% too large in our tests."], "values": {"plasma_frequency_eV": 3.85, "rms_fermi_velocity_1e5_m_per_s": 4.02, "resistivity_times_mean_free_path_1e-16_ohm_m2": 14.5, "lowest_plasma_frequency_eV": 3.13, "highest_plasma_frequency_eV": 4.99, "resistivity_times_mean_free_path_along_best_axis_1e-16_ohm_m2": 9.32, "resistivity_times_mean_free_path_along_worst_axis_1e-16_ohm_m2": 20.1, "spin_polarisation_of_current_percent": 44}, "structure": {"cell": {"a": 6.903, "c": 3.653}, "sites": [["Hf", "4g", 0.1691, 0.6691, 0], ["Mn", "4h", 0.3696, 0.8696, 0.5], ["Al", "2b", 0, 0, 0.5]], "relaxed_in": "r²SCAN", "starting_structure": "a guess, made by putting other elements into a known structure and scaling its cell"}, "ground_state": {"method": "r²SCAN", "program": "dft", "energy_above_hull_meV_per_atom": 129, "magnetic_order": "ferromagnetic"}, "notes_on_the_results": {"notes": ["The plasma frequency is 3.13 eV in the ab plane and 4.99 along c, with a root mean square of 3.85.", "The resistivity times λ is 20.1 × 10⁻¹⁶ Ω m² in the ab plane and 9.32 along c, with a harmonic mean of 14.5.", "The mean plasma frequency is 3.27 eV for the majority spin and 2.03 eV for the minority spin, which add in squares. In these sums the two spins have 0.35 and 0.26 states per eV and atom, with root-mean-square velocities of 4.53 and 3.23 × 10⁵ m/s. With one relaxation time, the current's spin polarisation is 44%, in favour of the majority spin."]}, "run_times": {"this_property": ["r²SCAN single point with band energies, 8 runs (10 atoms, 504 k-points, spin-polarised): from 26 s (bands at 125 k-points) to 48 s (bands at 320 k-points) on 16 vCPUs (Intel Xeon), summing to 5.0 min.", "BoltzTraP2, band interpolation and Boltzmann transport, 4 runs (10 atoms, 15 bands): from 4 s (54 irreducible k-points) to 11 s (768 irreducible k-points) on 4 vCPUs (AMD EPYC), summing to 29 s.", "Together these used 82 vCPU-minutes."]}}